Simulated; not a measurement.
{"reaction": "TaH3Cp2 + Al(CH3)3 → TaH2(CH3)Cp2 + AlH(CH3)2", "what": "Exchange of ligands in the gas: H on Ta changes places with CH3 on the Al of Al(CH3)3.", "abbreviations": {"Cp": "cyclopentadienyl, C5H5"}, "about": "One reaction of two uncharged molecules in the gas. The first is a precursor for atomic layer or chemical vapour deposition, a fragment of one or the product of its earlier exchanges, and the other a co-reactant, etchant, by-product or radical that it may meet. Such reactions run where doses overlap, and are only analogues of those on a surface. The reaction was listed by rule, so the same pair may react faster in another way, and its molecules may never have been made. Each is taken as a monomer, though some, such as BH3 and many of Al's, dimerise. Formulas show which atoms are joined, and no multiple bonds.", "method": {"program": "PySCF 2.15.1, in Gaussian basis sets with density fitting. Elements beyond Kr have scalar-relativistic core potentials, and lighter ones no relativity.", "search": "The learned potential OrbMol-v2 searched each molecule's shapes, conformers and spins. It sought the path from random guesses with the bonds half made, and by drawing the free molecules together, and followed each saddle down on both sides. Isomers of one complex are taken to interconvert freely.", "structures": "The lowest few forms of each molecule and the lowest path's saddles were relaxed in ωB97X-D3(BJ), in def2-TZVP with def2-SVP on C and H. So were that path's intermediates, and the reactants' complex and the deepest one where the potential binds them by over 34 kJ/mol, in one whole spin. That functional also gave the harmonic vibrations (by finite differences), the dipoles, the Mayer bond orders and the Hirshfeld charges, whose free atoms are spherical, spin-restricted Hartree–Fock ones.", "energies": "Single points on those structures in def2-TZVPD, with no counterpoise correction. ωB97M-V is the main method, and each molecule has the spin that is lowest in it. Open shells are unrestricted, and so is a singlet saddle, pair's complex or molecule with a partly filled d shell, where ωB97X-D3(BJ) finds that lower. Those states were tested for stability only in that functional, from which the others start. The d⁰ molecules of Cr, Ru and Os were tested too, unless a doubt says otherwise, but are taken as open shells only where all four functionals prefer that by 8 kJ/mol or more, since exact exchange favours it. Other singlet molecules are restricted and untested. r²SCAN has no exact exchange, and usually puts barriers too low. Spin–orbit coupling is left out, but for the levels of free O, OH and halogen atoms, which are from separate first-order PBE0 runs in our DFT code.", "thermal_terms": "Ideal gases at 1 bar, of rigid rotors with unscaled harmonic vibrations, each in one conformer. The entropy of modes under about 100 cm⁻¹ is damped by Grimme's formula. All the methods share these terms.", "rates": "Transition-state theory from the free reactants over each saddle, with Eckart's tunnelling. That is in series with their meeting, as hard spheres 5 Å across, and with the products' parting, by detailed balance with such a meeting (or for a single product, with its falling apart at kT/h). They're forward rates, in the limit of high pressure, with any complex in a steady state. An error of 10 kJ/mol changes one eightfold at 300 °C. The shared entropies' error can be tenfold too, and isn't in the spread."}, "known_errors": ["Against measurements on small molecules, ωB97M-V missed three of our five marks. Its reaction enthalpies are off by 7 kJ/mol on average (8%) in 27 cases with no transition metal, which passed, and by 20 (24%) in 14 with one, which missed. Its 16 rates of abstraction are off threefold on average, which passed. Its 12 other rates are off twentyfold, and their changes between like cases by 106%, which missed. The worst are its only two of transition metals: Ti(NMe2)4 with NH3 is ten million times too slow, for no known reason, and Fe(CO)4 with H2, which changes spin, 20,000 times too fast. Its 20 activation energies are off by 7 kJ/mol (42%), which missed. In that order CCSD(T), which lacks that Ti case, is off by 6%, 16%, elevenfold, eightfold and 21%. Four more cases have no calculated rate. Nearly all the rates are of silanes and germanes, and none is of Mo, W, Ru, Rh or Ir, nor of an exchange between centres, a silylation, an addition to an oxo or a transfer of O.", "In 47 random cases with a rate, most of them small, a separate search from other random starts gave one over ten times higher in 1 (2%), by 300,000 times, and over ten times lower in 2.", "DFT refines only the potential's lowest saddle for a stage, unless that fails. "], "molecules": {"TaH3Cp2": {"spin": "singlet", "reacting_bonds": ["Ta–H 1.77 Å, order 0.92"], "charges_e": ["Ta +0.25"], "dipole_D": 2.84, "symmetry_number": 2}, "Al(CH3)3": {"spin": "singlet", "reacting_bonds": ["Al–C 1.96 Å, order 1.05"], "dipole_D": 0.01, "symmetry_number": 6}, "TaH2(CH3)Cp2": {"spin": "singlet", "reacting_bonds": ["Ta–C 2.28 Å, order 1.01"], "charges_e": ["Ta +0.33"], "dipole_D": 2.97, "symmetry_number": 1}, "AlH(CH3)2": {"spin": "singlet", "reacting_bonds": ["Al–H 1.59 Å, order 0.94"], "charges_e": ["Al +0.55"], "dipole_D": 0.75, "symmetry_number": 2}}, "reaction_enthalpy_at_298_K_kJ_mol": {"ωB97M-V": 67.9, "PW6B95-D3(BJ)": 66.2, "PBE0-D3(BJ)": 71.4, "r²SCAN-D4": 70.8, "range": "5.2 kJ/mol, 8% of their mean size", "signs": "agree"}, "of_which_zero_point_kJ_mol": 2.5, "reaction_entropy_at_298_K_J_mol_K": -4.8, "ωB97M-V_reaction_free_energy_at_1_bar_kJ_mol": {"100 °C": 69.4, "200 °C": 69.3, "300 °C": 69.2, "400 °C": 69.0}, "paths": [{"whole_spin": "singlet", "tries": 256, "path": "The lowest found. A lower one may exist.", "stages": [{"saddle_between": "the reactants' complex and the products' complex, by descents on the potential, whose saddle is like this one", "imaginary_mode_cm-1": "319i", "enthalpy_over_the_free_reactants_at_298_K_kJ_mol": {"ωB97M-V": 112.2, "PW6B95-D3(BJ)": 95.6, "PBE0-D3(BJ)": 104.1, "r²SCAN-D4": 105.4, "range": "16.6 kJ/mol, 16% of their mean size", "signs": "agree"}, "of_which_zero_point_kJ_mol": 9.0, "entropy_at_298_K_J_mol_K": -195.3, "parting": ["Ta–H 2.31 Å, order 0.35", "Al–C 2.03 Å, order 0.81"], "forming": ["Ta–C 3.02 Å, order 0.34", "Al–H 1.63 Å, order 0.56"], "other_bonds_between_the_two": ["Ta–Al 3.23 Å, order 0.23"], "charge_on_the_first_reactants_atoms_e": 0.35, "structure_Å": "Ta 0.00 0.00 0.00; C 2.23 -0.71 0.66; H 2.41 -0.94 1.71; C 2.37 0.56 0.07; H 2.68 1.47 0.58; C 1.95 0.47 -1.29; H 1.96 1.28 -2.02; C 1.59 -0.89 -1.55; H 1.30 -1.30 -2.51; C 1.72 -1.60 -0.33; H 1.54 -2.67 -0.20; C -1.85 0.08 1.58; H -1.95 0.95 2.23; C -1.12 -1.08 1.86; H -0.55 -1.27 2.78; C -1.18 -1.93 0.72; H -0.75 -2.93 0.64; C -1.99 -1.30 -0.26; H -2.29 -1.72 -1.22; C -2.37 -0.02 0.25; H -3.00 0.71 -0.25; H -0.51 -0.48 -1.57; H 0.64 0.86 2.04; H -0.57 1.06 -1.25; Al 0.44 2.48 2.02; C -0.28 3.00 0.19; H -1.32 2.82 -0.11; H -0.26 4.04 0.58; H 0.36 3.02 -0.71; C 2.21 3.36 2.24; H 2.76 3.52 1.30; H 2.89 2.82 2.92; H 2.07 4.36 2.68; C -0.93 2.99 3.37; H -0.93 2.35 4.27; H -0.74 4.02 3.71; H -1.97 2.99 2.98"}], "lowest_complexes_found": [{"what": "the reactants' complex", "enthalpy_over_the_free_reactants_at_298_K_kJ_mol": {"ωB97M-V": -71.4, "PW6B95-D3(BJ)": -77.4, "PBE0-D3(BJ)": -74.1, "r²SCAN-D4": -69.8, "range": "7.6 kJ/mol, 10% of their mean size", "signs": "agree"}, "entropy_at_298_K_J_mol_K": -172.5, "parting": ["Ta–H 1.78 Å, order 0.68", "Al–C 1.98 Å, order 1.03"], "forming": ["Ta–C 4.02 Å, order 0.00", "Al–H 1.79 Å, order 0.24"], "other_bonds_between_the_two": ["Ta–Al 3.45 Å, order 0.20"], "charge_on_the_first_reactants_atoms_e": 0.3}]}], "rates": {"°C": [100, 200, 300, 400], "log10_rate_constant_cm3_per_molecule_and_s": {"ωB97M-V": [-32.3, -28.8, -26.5, -24.8], "PW6B95-D3(BJ)": [-30.0, -27.0, -25.0, -23.5], "PBE0-D3(BJ)": [-31.2, -27.9, -25.7, -24.2], "r²SCAN-D4": [-31.3, -28.0, -25.9, -24.3], "range": [2.3, 1.8, 1.5, 1.3]}, "ωB97M-V_log10_chance_per_collision": [-22.7, -19.3, -17.0, -15.4], "ωB97M-V_limited_at_300_°C_by": "a saddle", "ωB97M-V_tunnelling_factor_at_the_highest_saddle": [1.1, 1.0, 1.0, 1.0]}, "run_times": ["search over shapes, conformers and spins, with the learned potential OrbMol-v2, 3 runs (10 to 24 atoms): 15 to 188 s each on 4 vCPUs (AMD EPYC).", "ωB97X-D3(BJ) relaxations and vibrations, and single points in four functionals, in PySCF, 2 runs (24 to 27 atoms): 2,384 to 4,363 s each on 8 vCPUs (AMD EPYC, Intel Xeon).", "ωB97X-D3(BJ) relaxations and vibrations, and single points in four functionals, in PySCF, 2 runs (10 to 13 atoms): 106 to 320 s each on 4 vCPUs (AMD EPYC).", "search over shapes, conformers and spins, with the learned potential OrbMol-v2 (27 atoms): 190 s on 16 vCPUs (AMD EPYC).", "search for a reaction's path, with the learned potential OrbMol-v2, 2 runs (37 atoms): 3,559 to 3,602 s each on 16 vCPUs (AMD EPYC).", "ωB97X-D3(BJ) saddle search and vibrations, and single points in four functionals, in PySCF (37 atoms): 6,440 s on 16 vCPUs (Intel Xeon).", "ωB97X-D3(BJ) relaxation of a complex, its vibrations, and single points in four functionals, in PySCF (37 atoms): 7,158 s on 16 vCPUs (AMD EPYC)."]}